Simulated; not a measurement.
{"property": "ideal biaxial strength", "host": "TaAl3", "host_structure": "D0₂₂", "load": "biaxial tension in (1 1 0)", "series": ["Ideal strengths of D0₂₂ TaAl3", "The ideal strength of D0₂₂ crystals in biaxial tension in (1 1 0)"], "definition": "The crystal is stretched equally along x and y, in (1 1 0), as in a strained film. It is free along the normal, and its atoms relax. The stress is the mean of xx and yy. The x axis is along [0 0 1]. The ideal strength is the first peak of the true stress against the engineering strain, along a path that keeps the cell's periodicity and the symmetry that the load leaves. It is an upper bound for a crystal with no defects, and real ones usually fail far below it.", "method": "r²SCAN, PBEsol and RPBE each relaxed the crystal and followed its own path, in VASP 6.6.1 (a patched build), in a cell of 4 atoms with 3,087 k-points and Methfessel–Paxton smearing of 0.2 eV. All values are from plane waves to 600 eV and the PAW datasets Ta_sv_GW and Al. Stresses were corrected for the basis's Pulay stress. An optimiser of ours relaxed whatever the load's symmetry leaves free, until what was left should change the stress by about 1% or 0.02 GPa, though a point, even the peak, can be some 6% high where the crystal is about to give way. The highest point was then nudged, within that symmetry, and relaxed again more tightly. A fall of under 2% or 0.12 GPa isn't counted as a peak. The peak is the highest calculated point, so its strain can be off by half a step, and its stress can be about 2% low. The runs had no spin, and at the highest stress a start from parallel moments found no lower state. r²SCAN's path was tested near its highest stress, and further back if it was unstable there. The test took the phonons by finite displacements (Phonopy), at the 8 wavevectors of a supercell of 32 atoms with 128 k-points, and long waves in every direction from the elastic constants under that stress. It misses instabilities at other wavevectors, and any that has healed by that strain. Wavevectors are in the conventional cell's reciprocal vectors. There is no spin–orbit coupling, zero-point motion or temperature.", "known_errors": "Values of this sort haven't been checked against measurements. In a sample of cases, a finer k-mesh with less smearing moved most peaks by under 1%, but several metals' by up to 7%. Where a curve pauses, the mesh can also decide whether that pause counts as the first peak, and so change the value severalfold. Single points in a second code, our DFT code, on the same structures gave most peak stresses within 2%, and all over 1 GPa within 6%. A metal's first slope is less certain than its peak. ", "peak_stress_GPa": {"r2SCAN": 26.0, "PBEsol": 25.1, "RPBE": 22.5}, "agreement": "The methods span 3.5 GPa, or 14% of their mean size.", "strain_at_the_peak_percent": {"r2SCAN": 18.0, "PBEsol": 18.0, "RPBE": 18.0}, "how_the_path_ends": {"r2SCAN, PBEsol and RPBE": "The stress passes through a smooth peak."}, "earlier_instability": "In r²SCAN the path becomes unstable at about 13.4% strain and 24.7 GPa, which is 95% of its highest stress, by a soft phonon at q = (0.5, -0.5, 0). Beyond that the crystal would leave this path. It may fail there, or turn into a less symmetric form that carries more, which wasn't followed.", "peak_stress_over_modulus_under_this_load_r2SCAN": 0.071, "unstrained_crystal": {"space_group": "I4/mmm (139)", "conventional_cell_to_which_the_indices_refer": {"r2SCAN": {"a_ang": 3.833, "c_ang": 8.496}, "PBEsol": {"a_ang": 3.83, "c_ang": 8.503}, "RPBE": {"a_ang": 3.882, "c_ang": 8.61}}, "modulus_under_this_load_from_the_elastic_constants_r2SCAN_GPa": 365, "the_same_from_a_parabola_through_the_path's_first_three_points_r2SCAN_GPa": 363, "structure_r2SCAN": {"cell_ang": [[4.248, -2.71, 0.0], [4.248, 2.71, 0.0], [-4.248, 0.0, 2.71]], "atoms_ang": ["Ta 0.000 0.000 0.000", "Al 4.248 0.000 0.000", "Al 2.124 -1.355 1.355", "Al 2.124 1.355 1.355"]}}, "path_r2SCAN": {"columns": ["strain_percent", "stress_GPa", "energy_meV_per_atom", "volume_change_percent", "strain_along_z_percent", "the_Ta–Al_bond_that_stretches_most_ang"], "rows": ["0.0 | 0.02 | 0.0 | 0.0 | 0.0 | 2.71", "0.8 | 2.82 | 2.2 | 1.4 | -0.2 | 2.732", "2.0 | 6.63 | 13.5 | 3.5 | -0.6 | 2.764", "4.0 | 12.0 | 51.1 | 7.0 | -1.0 | 2.819", "6.0 | 16.3 | 108.6 | 10.7 | -1.4 | 2.873", "8.0 | 19.6 | 182.5 | 14.5 | -1.8 | 2.927", "10.0 | 22.0 | 269.3 | 18.4 | -2.2 | 2.981", "12.0 | 23.8 | 366.4 | 22.3 | -2.5 | 3.036", "14.0 | 25.0 | 471.3 | 26.4 | -2.8 | 3.09", "16.0 | 25.7 | 581.8 | 30.5 | -3.0 | 3.144", "18.0 | 26.0 | 696.0 | 34.7 | -3.3 | 3.198", "20.0 | 25.9 | 812.1 | 38.9 | -3.5 | 3.252", "22.0 | 25.5 | 928.8 | 43.3 | -3.7 | 3.307", "24.0 | 25.0 | 1045.2 | 47.7 | -3.9 | 3.361"]}, "tests_of_stability_r2SCAN": {"columns": ["strain_percent", "lowest_phonon", "stiffness_of_the_softest_long_wave_GPa"], "rows": ["8.0 | 2.25 THz at q = (0, 0, 1) | 46.4", "12.0 | 1.44 THz at q = (0.5, 0.5, 0) | 32.3", "14.0 | 0.92i THz at q = (0.5, -0.5, 0) | 24.2"]}, "path_PBEsol_strain_percent_and_stress_GPa": "0.0 -0.01; 0.8 2.69; 2.0 6.35; 4.0 11.5; 6.0 15.6; 8.0 18.8; 10.0 21.1; 12.0 22.9; 14.0 24.1; 16.0 24.8; 18.0 25.1; 20.0 25.1; 22.0 24.8; 24.0 24.4", "path_RPBE_strain_percent_and_stress_GPa": "0.0 0.0; 0.8 2.46; 2.0 5.79; 4.0 10.5; 6.0 14.1; 8.0 17.0; 10.0 19.1; 12.0 20.7; 14.0 21.7; 16.0 22.2; 18.0 22.5; 20.0 22.4; 22.0 22.1; 24.0 21.8", "at_the_highest_stress_r2SCAN": {"space_group": "Fmmm (69)", "stresses_xx_yy_zz_yz_xz_xy_GPa_tension_positive": [26.6, 25.3, 0.02, 0.0, 0.0, 0.0], "bonds_in_the_cell_with_their_lengths_unstrained_and_here_ang": ["2 Ta–Al: 2.71 to 3.20", "2 Al–Al: 2.71 to 3.20", "8 Ta–Al: 2.86 to 3.25", "8 Al–Al: 2.86 to 3.25", "2 Ta–Al: 2.71 to 2.62", "2 Al–Al: 2.71 to 2.62"], "structure": {"cell_ang": [[5.012, -3.198, 0.0], [5.012, 3.198, 0.0], [-5.012, 0.0, 2.621]], "atoms_ang": ["Ta 0.000 0.000 0.000", "Al 5.012 0.000 0.000", "Al 2.506 -1.599 1.311", "Al 2.506 1.599 1.311"]}}, "run_times": ["r²SCAN relaxation of the crystal, in VASP (4 atoms): 631 s on 16 vCPUs (AMD EPYC).", "r²SCAN relaxations along the path, in VASP, 2 runs (4 atoms): 1,280 to 1,473 s each on 16 vCPUs (Intel Xeon).", "r²SCAN single point at the peak, and a trial of moments, in VASP (4 atoms): 779 s on 16 vCPUs (AMD EPYC).", "r²SCAN phonons and stiffness of the unstrained crystal, in VASP (32 atoms): 1,838 s on 32 vCPUs (Intel Xeon).", "r²SCAN phonons and stiffness of the strained crystal, in VASP, 3 runs (32 atoms): 3,577 to 5,440 s each on 32 vCPUs (AMD EPYC, Intel Xeon).", "PBEsol relaxation of the crystal, in VASP (4 atoms): 64 s on 16 vCPUs (AMD EPYC).", "PBEsol relaxations along the path, in VASP (4 atoms): 922 s on 16 vCPUs (AMD EPYC).", "RPBE relaxation of the crystal, in VASP (4 atoms): 93 s on 16 vCPUs (AMD EPYC).", "RPBE relaxations along the path, in VASP (4 atoms): 1,256 s on 16 vCPUs (AMD EPYC)."]}